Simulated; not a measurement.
{"property": "nucleation of a metal on a surface: a small cluster, flat against heaped", "metal": "Mn", "atoms": 5, "substrate": "bare TiN(100)", "series": ["Mn clusters on bare TiN(100), by the number of atoms", "Clusters of 5 atoms on bare TiN(100), by the metal", "Clusters of 5 Mn atoms, by the substrate"], "slab": "The slab was cut from the bulk crystal, with 4 atomic layers. The lowest 2 are held at the bulk's places. Its cell has 104 atoms. ", "method": "Plane-wave PAW DFT, with a dipole correction, a 3×3 k-mesh and 0.15 eV of Gaussian smearing, from which the energies are extrapolated to none. r²SCAN+rVV10 (cutoff 510 eV) chose the structures. RPBE (510 eV) and PBEsol (510 eV) relaxed those again wherever they give a value, with no wider search. All are on r²SCAN+rVV10's lattice. In the DFT code each final energy had a search for lower electronic states with collinear spins, which doesn't try every magnetic order. There is no spin–orbit, zero-point or thermal term, and no vibrations were calculated. The free atom is in each method's lowest state, which needn't be the real atom's.", "search": "The learned potentials PET-MAD-S v1.6.0 and PET-OMat-S v1.0.0 (with D3) and a third one relaxed 490 random, grown and altered starts, and any that split or came within 4.3 Å of its periodic image was dropped. r²SCAN+rVV10 at 450 eV on a 2×2 k-mesh shifted off Γ began to relax 24 of their low structures, and went on with 8, of which 3 had the full settings. A potential also chose some of the relaxations' steps, but every structure here ends on DFT's own forces (at most 0.06 eV/Å, or 0.08 in the other relaxed methods).", "definitions": "A cluster is heaped if an atom sits on top of others, or stands over 1.2 Å above one and clearly further from the slab, so an upright one counts. Any other is called flat, and can be tilted, puckered or even three-dimensional. Either may be a saddle. One under which a bond of the slab has parted counts apart, as reacted. Reactions, alloying and defects weren't searched for. But for their difference, the energies are of the lower of flat and heaped, and a positive binding is a gain.", "known_errors": "This method missed our own marks against measurements. In r²SCAN+rVV10, dimers' binding on metals had a median error of 47% (0.09 eV; always guessing the measured median gives 34%), too strong in 6 of 14, with the right sign in 10 of 11 changes over 0.1 eV. Lone atoms' binding, nearly all on metals, had a median error of 26% (0.53 eV; always guessing the measured median gives 15%), too strong in 21 of 26, with the right sign in 48 of 62 changes over 0.1 eV. Whether the flat cluster of six is the lower gave the observed wetting in 50 of 59 pairs, and wrongly said 'wets' in 9 and 'does not wet' in 0, while guessing that metals alone are wetted gets 50. No nitride, silica or passivated face was among these. A search of twice the effort from another seed, on 25 random pairs of this sort, ended over 0.1 eV lower for 8 of 129 structures and as much higher for 1 (by at most 1.2 eV, or 11% of that one's binding against free atoms). It found 6 forms that the first hadn't, and missed 3. With a denser mesh (and a metal one layer thicker) or a wider sheet, the binding per atom of 12 clusters of four against free atoms moved by at most 0.09 eV (2%). Heaped less flat moved by at most 0.11 eV (10% of its mean size), but for one case whose new search missed the lowest heap, by 2.0 eV.", "energies_eV": {"heaped less flat, for the whole cluster (positive if flat is lower)": {"r²SCAN+rVV10": -0.35, "RPBE": -0.82, "PBEsol": -0.5}, "binding per atom, against lone adatoms": {"r²SCAN+rVV10": 0.94, "RPBE": 1.05, "PBEsol": 1.27}, "binding of the last atom, against a lone adatom": {"r²SCAN+rVV10": 1.29, "RPBE": 1.82, "PBEsol": 1.65}, "binding per atom, against free atoms": {"r²SCAN+rVV10": 2.55, "RPBE": 2.07, "PBEsol": 3.13}, "binding against two clusters, of 3 and 2 atoms": {"r²SCAN+rVV10": 2.03, "RPBE": 2.28, "PBEsol": 2.8}}, "agreement_on_the_sign": {"heaped less flat, for the whole cluster (positive if flat is lower)": "all 3 methods agree", "binding per atom, against lone adatoms": "all 3 methods agree"}, "structures_in_r²SCAN+rVV10": {"surface_cell_ang": [[10.77, 0.0], [0.0, 10.77]], "flat": {"shape": "planar", "raised_atoms": 0, "distances_between_neighbours_ang": [2.68, 2.71, 2.72, 2.72, 2.74], "each_atom's_nearest_in_the_slab_ang": ["N 2.08", "N 2.00", "N 2.07", "N 2.08", "N 2.04"], "heights_over_the_clean_slab's_highest_atom_but_H_ang": [2.04, 1.93, 2.07, 2.05, 2.01], "largest_move_of_a_slab_atom_but_H_ang": 0.11, "bader_charge_e": 0.78, "atoms'_Hirshfeld_moments_muB": [4.6, -4.2, 4.8, 4.6, -4.6], "moment_of_the_cell_muB": 5.4, "work_function_eV": 4.19, "binding_within_the_cluster_lifted_off_and_frozen_eV": 3.93, "binding_of_that_frozen_cluster_to_the_slab_eV": 8.48, "distance_to_its_periodic_image_ang": 4.4, "atoms_from_its_middle_ang": ["Mn 1.93 1.22 0.02", "Mn 0.57 -1.15 -0.09", "Mn -0.79 -3.51 0.05", "Mn -1.52 0.53 0.03", "Mn -0.20 2.91 -0.01"], "nearest_slab_atoms_ang": ["N 0.62 -1.19 -2.09", "N -0.22 2.99 -2.05", "N -1.06 -3.67 -1.99", "N 2.28 1.30 -2.03", "N -1.89 0.47 -2.01", "Ti 0.20 0.90 -2.15", "Ti 1.10 -3.29 -2.11", "Ti -1.52 -1.61 -2.10", "Ti 2.75 -0.80 -2.09", "Ti 1.90 3.43 -2.09", "Ti -2.36 2.58 -2.09", "Ti -0.64 5.05 -2.10", "Ti 4.37 1.73 -2.14", "Ti -3.16 -4.10 -2.15", "Ti -3.98 0.06 -2.14"]}, "heaped": {"shape": "three-dimensional", "raised_atoms": 1, "distances_between_neighbours_ang": [2.62, 2.62, 2.62, 2.62, 2.75, 2.75, 2.75, 2.75], "each_atom's_nearest_in_the_slab_ang": ["N 1.98", "N 1.98", "Ti 3.81", "N 1.98", "N 1.98"], "heights_over_the_clean_slab's_highest_atom_but_H_ang": [1.92, 1.92, 3.67, 1.92, 1.92], "largest_move_of_a_slab_atom_but_H_ang": 0.12, "bader_charge_e": 0.52, "atoms'_Hirshfeld_moments_muB": [4.2, 4.2, -4.2, 4.2, 4.2], "moment_of_the_cell_muB": 11.7, "work_function_eV": 3.69, "binding_within_the_cluster_lifted_off_and_frozen_eV": 5.49, "binding_of_that_frozen_cluster_to_the_slab_eV": 7.26, "distance_to_its_periodic_image_ang": 7.0, "atoms_from_its_middle_ang": ["Mn 0.38 -1.90 -0.35", "Mn -0.38 1.91 -0.35", "Mn 0.00 0.00 1.40", "Mn 1.91 0.38 -0.35", "Mn -1.91 -0.38 -0.35"], "nearest_slab_atoms_ang": ["N 0.42 -2.09 -2.32", "N -0.42 2.09 -2.32", "N -2.09 -0.42 -2.32", "N 2.09 0.42 -2.32", "Ti 0.00 0.00 -2.41", "Ti 2.55 -1.70 -2.33", "Ti -2.55 1.70 -2.33", "Ti -1.70 -2.55 -2.33", "Ti 1.70 2.55 -2.33", "Ti 4.18 0.85 -2.40", "Ti -4.19 -0.84 -2.40", "Ti 0.84 -4.18 -2.40", "Ti -0.85 4.19 -2.40"]}}, "lone_adatom": {"binding_against_the_free_atom_eV": {"r²SCAN+rVV10": 1.61, "RPBE": 1.02, "PBEsol": 1.85}, "in_r²SCAN+rVV10": {"each_atom's_nearest_in_the_slab_ang": ["N 2.01"], "heights_over_the_clean_slab's_highest_atom_but_H_ang": [1.98], "largest_move_of_a_slab_atom_but_H_ang": 0.07, "bader_charge_e": 0.07, "atoms'_Hirshfeld_moments_muB": [4.8], "moment_of_the_cell_muB": 4.0, "work_function_eV": 3.42}}, "free_atom's_unpaired_electrons": {"r²SCAN+rVV10": 5.0, "RPBE": 5.0, "PBEsol": 5.0}, "clean_slab_in_r²SCAN+rVV10": {"work_function_eV": 2.77}, "other_runs": "Those of the lone adatom, the clean slab and the other references are in this pair's record of two atoms, and each smaller cluster's in its own.", "run_times": ["relaxations with a learned potential, and not DFT, 5 runs (109 atoms): 1 to 18 s each on one shared H100.", "search for a cluster's structures on the learned potential PET-MAD-S v1.6.0 (109 atoms): 572 s on 8 vCPUs (AMD EPYC).", "search for a cluster's structures on the learned potential PET-OMat-S v1.0.0 (109 atoms): 438 s on 8 vCPUs (Intel Xeon).", "r²SCAN+rVV10 points of a first look at a cluster, in the DFT code, 7 runs (109 atoms): 211 to 358 s each on 16 vCPUs (AMD EPYC, Intel Xeon).", "r²SCAN+rVV10 points of a first look at a cluster (first steps chosen on PET-MAD-S v1.6.0, corrected to them), in the DFT code, 9 runs (109 atoms): 280 to 490 s each on 16 vCPUs (AMD EPYC, Intel Xeon).", "r²SCAN+rVV10 points of a first look at a cluster (first steps chosen on PET-OMat-S v1.0.0, corrected to them), in the DFT code, 8 runs (109 atoms): 192 to 454 s each on 16 vCPUs (AMD EPYC, AMD EPYC 9755, Intel Xeon).", "r²SCAN+rVV10 points that relax a cluster (first steps chosen on PET-OMat-S v1.0.0, corrected to them), in the DFT code, 2 runs (109 atoms): 381 to 712 s each on 16 vCPUs (AMD EPYC, Intel Xeon).", "r²SCAN+rVV10 points that relax a cluster (first steps chosen on PET-MAD-S v1.6.0, corrected to them), in the DFT code, 6 runs (109 atoms): 458 to 1,097 s each on 16 vCPUs (AMD EPYC, AMD EPYC 9755, Intel Xeon).", "r²SCAN+rVV10 points that relax a cluster, with the search for lower states (first steps chosen on PET-OMat-S v1.0.0, corrected to them), in the DFT code, 2 runs (109 atoms): 1,000 to 2,106 s each on 32 vCPUs (AMD EPYC, AMD EPYC 9755).", "r²SCAN+rVV10 points that relax a cluster, with the search for lower states (first steps chosen on PET-MAD-S v1.6.0, corrected to them), in the DFT code (109 atoms): 1,905 s on 32 vCPUs (AMD EPYC).", "RPBE points that relax a cluster, with the search for lower states (first steps chosen on PET-OMat-S v1.0.0, corrected to them), in the DFT code, 2 runs (109 atoms): 964 to 998 s each on 32 vCPUs (AMD EPYC).", "PBEsol points that relax a cluster, with the search for lower states (first steps chosen on PET-OMat-S v1.0.0, corrected to them), in the DFT code, 2 runs (109 atoms): 1,541 to 4,104 s each on 32 vCPUs (AMD EPYC, Intel Xeon).", "r²SCAN+rVV10 single points of a cluster lifted off its slab, with the search for lower states, in the DFT code, 2 runs (5 atoms): 243 to 1,039 s each on 8 vCPUs (AMD EPYC 9755)."]}